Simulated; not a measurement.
{"material": "P4₃2₁2 SiO₂(001) on Fm-3m LuN(100)", "family": "junctions of semiconductors and insulators", "design": {"substrate": "LuN", "film": "SiO2 P4_32_12", "fit": 1}, "method": "One abrupt interface between two stoichiometric slabs in vacuum, at 0 K, with the film strained to the substrate. Indices are on the axes of each space group's standard setting. Each crystal was relaxed beforehand in r²SCAN+rVV10 in VASP. The learned potential PET-MAD ranked its faces and endings, and with D3 chose the arrangement, and but for magnetic metals and some other magnets set the film's thinning and inner displacements and each slab's far face, which DFT holds as they are. r²SCAN+rVV10 in our DFT code (PAW, 480 eV, dipole correction) relaxed up to 6 Å on each side of the interface, and the same atoms of each slab alone, for up to three pairs of endings. The values are those of the pair with the highest work of separation less the cost of its two cuts, which is the potential's less what the bare slabs gain in DFT. That pair's bare film is then compared, by its shape, with a table, made once beforehand, of the substrates that this library's calculations relaxed for the same cut of its face. Here the most like of them lies clearly above the lowest in a cell that tiles this one, of those with no more paired anions. So the film is also started from that lowest slab, strained to fit, and relaxed and run in the same way as the search's. It ends 0.66 J/m² lower, so the work of separation, the film's bare levels and the dipole are that film's. The field that carries the film's band edges to the interface in the joined cell is still fitted with the search's own film. Band edges are those of the unstrained bulk crystals in HSE06, plus any spin–orbit shift, lined up by the atoms' potentials in each slab's middle, and followed to the interface along any field there. The spin–orbit shifts of LuN are from r²SCAN in VASP.", "check_against_measurements": {"summary": "The valence offsets were compared with published measurements on 103 pairs, whatever face was measured, and the conduction offsets on 40, many of them derived from measured gaps. They were 0.91 and 0.93 eV off (root mean square). Half of the valence offsets were within 0.38 eV, but 19 missed by over 1 eV, and the worst by 3.9 eV. Sorted afterwards, those with a face that is said to be made neutral by a partly filled plane, or with a warning of a field, did no better than predicting no change, and those with a gap of over 6 eV were about 1.2 eV off. The work and the dipole are unchecked. About a fifth of the library was added after this comparison: most of its magnets, ordered alloys and semimetals, every crystal of over 24 atoms, and those with Pr, Nd or a noble gas.", "properties": {"valence offset": {"bar": "missed, with a mean error in a change of 0.92 eV, against a bar of 0.35 and 1.76 for predicting no change", "least_change_taken_as_resolved": "0.95 eV"}, "conduction offset": {"bar": "missed, with a mean error in a change of 0.70 eV, against a bar of 0.35 and 1.42 for predicting no change", "least_change_taken_as_resolved": "0.95 eV"}}}, "known_limit": "Where our DFT code holds a lanthanide's 4f shell in the core, it uses pslibrary's PAW files with an added f projector. That projector was set by agreement with VASP, so a repeat in VASP isn't wholly independent. Our DFT code often warns that a k-mesh, which is shifted off Γ, lacks the crystal's symmetry. For 107 bulk crystals with that warning, the HSE06 gaps were within 0.1 eV of VASP's. Its effect on the slabs is untested.", "warnings": ["The 4f electrons of Lu are held in the core, as for a trivalent atom, by pslibrary's PAW files with an added f projector that was set by agreement with VASP.", "Only those faces of SiO₂ that have small cells were tried, so it may have one of lower energy.", "This form of SiO₂ is keatite, and not cristobalite.", "Nothing tests how far the two crystals would react in time, or whether this interface could be grown. Other faces, endings or oxygen contents can give very different values."], "caution": "Some of these results are doubtful; see the notes after them.", "substrate": {"formula": "LuN", "space_group": "Fm-3m", "lattice_lengths_A": [4.716, 4.716, 4.716], "face": "(100)", "cells_in_the_ending": 1, "outer_planes_before_relaxing": "LuN, LuN at 2.4 Å", "on_the_relaxed_bare_face": "each element's outermost atom lies at a depth of 0.0 Å for Lu and 0.0 Å for N", "hse06_gap_eV": 1.06, "r2scan_rvv10_gap_without_spin_orbit_coupling_eV": 0.58, "spin_orbit_coupling_included": true, "bare_ionisation_energy_eV": 3.95, "bare_electron_affinity_eV": 2.89}, "film": {"formula": "SiO2", "space_group": "P4_32_12", "lattice_lengths_A": [7.518, 7.518, 8.595], "face": "(001)", "cells_in_the_ending": 1, "outer_planes_before_relaxing": "O, O at 0.5 Å, O at 0.8 Å, Si₃ at 1.3 Å (the cut goes through a plane of O₂, and leaves it partly filled, with O)", "on_the_relaxed_bare_face": "each element's outermost atom lies at a depth of 0.0 Å for O and 1.1 Å for Si", "note": "The lattice lengths are the unstrained crystal's, and the bare levels the strained film's.", "hse06_gap_eV": 7.59, "r2scan_rvv10_gap_without_spin_orbit_coupling_eV": 6.26, "spin_orbit_coupling_included": false, "bare_ionisation_energy_eV": 9.68, "bare_electron_affinity_eV": 2.09}, "fit": "1 cell of SiO₂(001) on 5 of LuN(100), with [010] along [01-3], in 55.6 Å² and 181 atoms; the film is strained by −0.8% and −0.8% in the plane and +0.9% along its normal", "values": {"valence_offset_eV": -4.53, "conduction_offset_eV": 2.0, "work_of_separation_J_per_m2": 1.5, "shortest_distance_across_A": 1.69, "interface_dipole_eV": 1.2, "alignment": "straddling (type I), with the lower conduction edge in LuN and the higher valence edge in LuN"}, "standard_errors": {}, "definitions": {"valence_offset_eV": "The film's valence edge less the substrate's.", "conduction_offset_eV": "The film's conduction edge less the substrate's.", "work_of_separation_J_per_m2": "The energy to part the interface into two relaxed slabs, with the film still strained.", "shortest_distance_across_A": "The shortest distance between an atom of the substrate and one of the film.", "interface_dipole_eV": "How far joining raises the film's levels against the substrate's, from where a common vacuum level puts them."}, "search": ["the learned potential PET-MAD, with D3's dispersion, relaxed 32 placings of 2 pairs of endings, and has a work of separation of 2.34 J/m² for this one, against its own bare slabs", "LuN ends, before relaxing and in one cell of its face, in LuN, LuN at 2.4 Å", "SiO₂ ends, before relaxing and in one cell of its face, in O, O at 0.5 Å, O at 0.8 Å, Si₃ at 1.3 Å (the cut goes through a plane of O₂, and leaves it partly filled, with O)", "SiO₂ is chiral, and the search may have laid it in either hand"], "other_endings": ["with SiO₂ ending in O, O at 0.5 Å, O at 0.9 Å, Si₃ at 1.3 Å (the cut goes through a plane of O₂, and leaves it partly filled, with O), the search's own cells rank 0.08 J/m² behind in the same DFT, and that pair was taken no further"], "bonding": "shortest distance across 1.69 Å (Si–N, the film's atom first); contacts within 1.17 times their covalent radii and 0.7 Å of both atoms' shortest: Si–N 1.8 per nm² at 1.69 Å, O–Lu 5.4 per nm² at 2.09–2.36 Å", "structure": {"cell_A": [[3.335, 6.669, 0.0], [-6.669, 3.335, 0.0], [0.0, 0.0, 56.0]], "symbols": "Lu N Lu N Lu N Lu N Lu N Lu N Lu N Lu N Lu N Lu N Lu N Lu N Lu N Lu N Lu N Lu N Lu N Lu N Lu N Lu N Lu N Lu N Lu N Lu N Lu N Lu N Lu N Lu N Lu N Lu N Lu N Lu N Lu N Lu N Lu N Lu N Lu N Lu N Lu N Lu N Lu N Lu N Lu N Lu N Lu N Lu N Lu N Lu N Lu N Lu N O O O Si Si Si O O O O O O Si Si Si O O O O O O Si Si Si O O O O O O Si Si Si O O O O O O Si Si Si O O O O O O Si Si Si O O O O O O Si Si Si O O O O O O Si Si Si O O O O O O Si Si Si O O O", "substrate_atoms": 100, "positions_from_the_learned_potential_A": [[-1.67, 5.0, 7.24], [0.0, 6.67, 7.24], [-3.33, 3.33, 9.54], [-1.67, 5.0, 9.52], [-1.67, 5.0, 11.88], [-0.0, 3.33, 11.88], [-3.33, 3.33, 14.24], [-1.67, 5.0, 14.24], [-1.67, 5.0, 16.59], [-3.33, 3.33, 16.59], [-3.33, 3.33, 18.95], [-1.67, 5.0, 18.95], [-1.67, 5.0, 21.31], [-3.33, 3.33, 21.31], [-3.33, 3.33, 23.67], [-1.67, 5.0, 23.67], [-1.66, 4.99, 26.01], [-3.34, 3.34, 25.99], [-3.34, 3.35, 28.38], [-1.62, 5.05, 28.23], [-1.67, 8.34, 7.24], [-3.33, 3.34, 7.24], [-3.33, 6.67, 9.54], [-1.67, 8.34, 9.52], [-1.67, 8.34, 11.88], [-0.0, 6.67, 11.88], [-3.33, 6.67, 14.24], [-1.67, 8.34, 14.24], [-1.67, 8.34, 16.59], [-3.33, 6.67, 16.59], [-3.33, 6.67, 18.95], [-1.67, 8.34, 18.95], [-1.67, 8.34, 21.31], [-3.33, 6.67, 21.31], [-3.33, 6.67, 23.67], [-1.67, 8.34, 23.67], [-1.68, 8.35, 26.04], [-3.35, 6.7, 26.06], [-3.28, 6.57, 28.39], [-1.66, 8.32, 28.32], [-5.0, 5.0, 7.24], [-3.33, 6.67, 7.24], [-3.33, 10.0, 9.54], [-5.0, 5.0, 9.52], [-5.0, 5.0, 11.88], [-3.33, 3.33, 11.88], [0.0, 0.0, 14.24], [-5.0, 5.0, 14.24], [-5.0, 5.0, 16.59], [0.0, 0.0, 16.59], [0.0, 0.0, 18.95], [-5.0, 5.0, 18.95], [-5.0, 5.0, 21.31], [0.0, 0.0, 21.31], [0.0, 0.0, 23.67], [-5.0, 5.0, 23.67], [-5.0, 4.99, 26.01], [3.31, 6.64, 26.01], [-6.59, 3.36, 28.49], [-4.99, 5.03, 28.2], [1.67, 5.0, 7.24], [-6.67, 3.34, 7.24], [0.0, 3.33, 9.54], [1.67, 5.0, 9.52], [1.67, 5.0, 11.88], [-3.33, 6.67, 11.88], [-0.0, 3.33, 14.24], [1.67, 5.0, 14.24], [1.67, 5.0, 16.59], [-0.0, 3.33, 16.59], [-0.0, 3.33, 18.95], [1.67, 5.0, 18.95], [1.67, 5.0, 21.31], [-0.0, 3.33, 21.31], [-0.0, 3.33, 23.67], [1.67, 5.0, 23.67], [1.68, 5.0, 25.95], [0.02, 3.36, 26.01], [-0.08, 3.26, 28.32], [1.63, 4.96, 28.89], [-1.67, 1.67, 7.24], [0.0, 3.34, 7.24], [0.0, 6.67, 9.54], [-1.67, 1.67, 9.52], [-1.67, 1.67, 11.88], [3.33, 6.67, 11.88], [-0.0, 6.67, 14.24], [-1.67, 1.67, 14.24], [-1.67, 1.67, 16.59], [-0.0, 6.67, 16.59], [-0.0, 6.67, 18.95], [-1.67, 1.67, 18.95], [-1.67, 1.67, 21.31], [-0.0, 6.67, 21.31], [-0.0, 6.67, 23.67], [-1.67, 1.67, 23.67], [-1.67, 1.65, 26.02], [0.03, 6.65, 26.06], [-0.04, 6.73, 28.38], [-1.71, 1.7, 28.26], [-5.56, 4.26, 48.76], [-0.03, 5.66, 47.4], [-1.04, 2.76, 48.47], [-2.3, 3.17, 47.65], [0.4, 1.96, 47.89], [1.19, 4.8, 47.07], [1.33, 3.26, 47.39], [-2.57, 4.64, 47.16], [-3.37, 2.1, 47.21], [-0.27, 1.41, 46.46], [2.5, 5.39, 46.39], [-1.83, 7.08, 46.2], [-2.2, 5.56, 45.86], [-0.93, 8.36, 45.89], [3.22, 6.67, 45.68], [-5.23, 2.91, 45.48], [-3.57, 5.66, 45.02], [-1.15, 4.71, 44.96], [0.12, 8.07, 44.71], [2.49, 6.92, 44.26], [0.93, 3.46, 44.14], [-4.36, 6.09, 43.7], [-0.55, 3.92, 43.68], [-2.01, 1.21, 43.66], [-1.44, 2.65, 43.24], [-4.63, 4.75, 42.87], [-3.52, 7.14, 42.8], [-0.49, 4.88, 42.4], [0.76, 7.19, 42.33], [-2.33, 9.24, 41.95], [-4.99, 3.96, 41.52], [-2.8, 7.77, 41.51], [-0.17, 6.17, 41.5], [-1.54, 6.87, 41.07], [-3.63, 3.7, 40.7], [0.65, 1.47, 40.63], [-3.77, 7.83, 40.24], [0.59, 5.75, 40.16], [-1.46, 2.66, 39.78], [-2.84, 3.34, 39.35], [0.01, 2.19, 39.34], [1.61, 4.82, 39.34], [0.91, 3.45, 38.9], [-2.59, 4.69, 38.53], [-3.69, 2.3, 38.46], [-0.05, 1.22, 38.07], [2.04, 5.58, 37.99], [-1.55, 6.87, 37.61], [-2.22, 5.48, 37.19], [-1.08, 8.34, 37.18], [2.96, 6.6, 37.17], [-2.34, 9.23, 36.74], [-3.58, 5.74, 36.36], [-1.19, 4.63, 36.29], [-0.11, 8.28, 35.9], [2.2, 7.02, 35.82], [0.92, 3.44, 35.44], [-4.5, 5.85, 35.08], [-0.57, 3.89, 35.01], [-2.17, 1.25, 35.01], [-1.46, 2.62, 34.56], [-4.94, 4.3, 34.83], [-3.69, 6.49, 33.82], [-0.58, 4.81, 33.65], [0.72, 7.1, 33.69], [-2.92, 8.99, 33.37], [-5.31, 3.63, 33.42], [-3.03, 7.49, 32.73], [-0.21, 6.14, 32.79], [-1.56, 6.92, 32.34], [-3.86, 3.08, 32.87], [0.77, 1.59, 32.66], [-3.91, 7.52, 31.35], [0.55, 5.74, 31.4], [-1.64, 2.19, 31.76], [-2.85, 3.16, 31.67], [-0.09, 1.82, 31.31], [1.4, 4.62, 30.55], [0.42, 3.23, 30.6], [-3.17, 4.08, 30.48], [-0.03, 0.48, 30.52]], "relaxed_positions_A": [[-1.67, 5.0, 7.24], [0.0, 6.67, 7.24], [-3.33, 3.33, 9.54], [-1.67, 5.0, 9.52], [-1.67, 5.0, 11.88], [0.0, 3.33, 11.88], [-3.33, 3.33, 14.24], [-1.67, 5.0, 14.24], [-1.67, 5.0, 16.59], [-3.33, 3.33, 16.59], [-3.33, 3.33, 18.95], [-1.67, 5.0, 18.95], [-1.67, 5.0, 21.31], [-3.33, 3.33, 21.31], [-3.33, 3.33, 23.67], [-1.67, 5.0, 23.67], [-1.66, 4.99, 26.02], [-3.34, 3.34, 25.99], [-3.34, 3.36, 28.38], [-1.62, 5.05, 28.23], [-1.67, 8.34, 7.24], [-3.33, 3.34, 7.24], [-3.33, 6.67, 9.54], [-1.67, 8.34, 9.52], [-1.67, 8.34, 11.88], [0.0, 6.67, 11.88], [-3.33, 6.67, 14.24], [-1.67, 8.34, 14.24], [-1.67, 8.34, 16.59], [-3.33, 6.67, 16.59], [-3.33, 6.67, 18.95], [-1.67, 8.34, 18.95], [-1.67, 8.34, 21.31], [-3.33, 6.67, 21.31], [-3.33, 6.67, 23.67], [-1.67, 8.34, 23.67], [-1.69, 8.36, 26.04], [-3.36, 6.7, 26.07], [-3.28, 6.57, 28.37], [-1.66, 8.32, 28.32], [-5.0, 5.0, 7.24], [-3.33, 6.67, 7.24], [-3.33, 10.0, 9.54], [-5.0, 5.0, 9.52], [-5.0, 5.0, 11.88], [-3.33, 3.33, 11.88], [0.0, 0.0, 14.24], [-5.0, 5.0, 14.24], [-5.0, 5.0, 16.59], [0.0, 0.0, 16.59], [0.0, 0.0, 18.95], [-5.0, 5.0, 18.95], [-5.0, 5.0, 21.31], [0.0, 0.0, 21.31], [0.0, 0.0, 23.67], [-5.0, 5.0, 23.67], [-5.0, 4.99, 26.02], [3.3, 6.63, 26.02], [-6.6, 3.38, 28.52], [-5.0, 5.02, 28.21], [1.67, 5.0, 7.24], [-6.67, 3.34, 7.24], [0.0, 3.33, 9.54], [1.67, 5.0, 9.52], [1.67, 5.0, 11.88], [-3.33, 6.67, 11.88], [0.0, 3.33, 14.24], [1.67, 5.0, 14.24], [1.67, 5.0, 16.59], [0.0, 3.33, 16.59], [0.0, 3.33, 18.95], [1.67, 5.0, 18.95], [1.67, 5.0, 21.31], [0.0, 3.33, 21.31], [0.0, 3.33, 23.67], [1.67, 5.0, 23.67], [1.68, 5.0, 25.94], [0.02, 3.36, 26.02], [-0.07, 3.27, 28.33], [1.63, 4.96, 28.94], [-1.67, 1.67, 7.24], [0.0, 3.34, 7.24], [0.0, 6.67, 9.54], [-1.67, 1.67, 9.52], [-1.67, 1.67, 11.88], [3.33, 6.67, 11.88], [0.0, 6.67, 14.24], [-1.67, 1.67, 14.24], [-1.67, 1.67, 16.59], [0.0, 6.67, 16.59], [0.0, 6.67, 18.95], [-1.67, 1.67, 18.95], [-1.67, 1.67, 21.31], [0.0, 6.67, 21.31], [0.0, 6.67, 23.67], [-1.67, 1.67, 23.67], [-1.68, 1.64, 26.03], [0.04, 6.65, 26.06], [-0.05, 6.72, 28.36], [-1.7, 1.7, 28.27], [-5.57, 4.24, 48.83], [-0.04, 5.64, 47.46], [-1.05, 2.74, 48.53], [-2.31, 3.15, 47.71], [0.39, 1.94, 47.96], [1.18, 4.78, 47.13], [1.33, 3.24, 47.46], [-2.58, 4.62, 47.23], [-3.38, 2.08, 47.28], [-0.28, 1.39, 46.53], [2.5, 5.37, 46.46], [-1.84, 7.06, 46.26], [-2.21, 5.54, 45.92], [-0.94, 8.34, 45.96], [3.21, 6.66, 45.74], [-5.24, 2.89, 45.55], [-3.58, 5.64, 45.08], [-1.16, 4.69, 45.02], [0.11, 8.05, 44.78], [2.48, 6.9, 44.32], [0.92, 3.44, 44.21], [-4.36, 6.07, 43.76], [-0.56, 3.9, 43.75], [-2.02, 1.19, 43.72], [-1.45, 2.63, 43.3], [-4.63, 4.73, 42.93], [-3.53, 7.12, 42.86], [-0.5, 4.86, 42.47], [0.75, 7.17, 42.39], [-2.33, 9.22, 42.01], [-4.99, 3.94, 41.59], [-2.8, 7.75, 41.58], [-0.18, 6.15, 41.57], [-1.55, 6.86, 41.14], [-3.64, 3.68, 40.76], [0.64, 1.45, 40.69], [-3.77, 7.81, 40.3], [0.58, 5.73, 40.22], [-1.46, 2.64, 39.84], [-2.85, 3.32, 39.42], [0.01, 2.17, 39.41], [1.61, 4.8, 39.4], [0.9, 3.43, 38.97], [-2.59, 4.67, 38.59], [-3.7, 2.28, 38.52], [-0.05, 1.2, 38.13], [2.03, 5.56, 38.06], [-1.55, 6.85, 37.67], [-2.23, 5.46, 37.25], [-1.09, 8.32, 37.24], [2.95, 6.58, 37.23], [-2.34, 9.21, 36.8], [-3.58, 5.72, 36.43], [-1.2, 4.61, 36.36], [-0.12, 8.26, 35.96], [2.19, 7.01, 35.89], [0.91, 3.42, 35.51], [-4.5, 5.83, 35.13], [-0.57, 3.88, 35.06], [-2.18, 1.23, 35.06], [-1.46, 2.61, 34.64], [-4.94, 4.29, 34.86], [-3.68, 6.49, 33.9], [-0.58, 4.81, 33.73], [0.72, 7.09, 33.75], [-2.9, 8.98, 33.44], [-5.3, 3.63, 33.44], [-3.04, 7.49, 32.79], [-0.21, 6.12, 32.84], [-1.57, 6.9, 32.42], [-3.85, 3.09, 32.89], [0.77, 1.6, 32.69], [-3.93, 7.51, 31.44], [0.55, 5.71, 31.48], [-1.62, 2.21, 31.83], [-2.86, 3.15, 31.67], [-0.09, 1.82, 31.33], [1.4, 4.61, 30.58], [0.42, 3.23, 30.64], [-3.19, 4.04, 30.47], [-0.05, 0.47, 30.56]], "largest_force_eV_per_A": 0.036}, "notes_on_the_results": {"warnings": ["SiO₂'s bare levels, and so the dipole, are those of its partly filled plane, and may be far from a real surface's. So may the line-up, where the crystals hardly bond.", "The joined cell has rearranged, moving an atom of O in SiO₂ by 1.3 Å, and another search could end elsewhere.", "Alone, the slab of SiO₂ has rearranged, moving an atom of O by 2.6 Å. Its bare levels are that slab's, and the work is measured against it.", "In the joined cell, through much of the slab of SiO₂, some distances between neighbours have changed by about 0.6 Å beyond any strain, so it may no longer have the structure that is named.", "The joined cell is the search's own, and wasn't started again from the lower bare film, so it may not be the lowest. A lower one would have a higher work, and could have another line-up and dipole.", "The comparison with measurements had each search's own bare slabs and joined cell, so it doesn't test a work that is found this way."]}, "run_times": ["structure search with the learned potential PET-MAD and D3 (181 atoms): 610 s on 16 vCPUs (AMD EPYC).", "r²SCAN+rVV10 potentials and edges of a bulk crystal in our DFT code (2 atoms): 7 s on 16 vCPUs (AMD EPYC).", "HSE06 band edges of a bulk crystal in our DFT code (2 atoms): 9 s on 16 vCPUs (AMD EPYC).", "r²SCAN+rVV10 potentials and edges of a bulk crystal in our DFT code (36 atoms): 17 s on 16 vCPUs (Intel Xeon).", "HSE06 band edges of a bulk crystal in our DFT code (36 atoms): 9 s on 60 vCPUs (AMD EPYC).", "r²SCAN+rVV10 relaxation of a slab in our DFT code, 4 runs (100 to 181 atoms): 124 to 3,860 s each on 16 vCPUs (AMD EPYC).", "r²SCAN+rVV10 single point of a slab in our DFT code, 3 runs (100 to 181 atoms): 204 to 1,866 s each on 16 vCPUs (AMD EPYC, Intel Xeon).", "r²SCAN+rVV10 relaxation of a slab in our DFT code, 2 runs (81 atoms): 43 to 84 s each on 16 vCPUs (AMD EPYC, Intel Xeon).", "r²SCAN+rVV10 single point of a slab in our DFT code, 2 runs (81 atoms): 31 to 52 s each on 16 vCPUs (AMD EPYC, Intel Xeon).", "r²SCAN+rVV10 relaxation of the film that starts from the table's slab in our DFT code (81 atoms): 136 s on 16 vCPUs (Intel Xeon).", "r²SCAN+rVV10 single point of the film that starts from the table's slab in our DFT code (81 atoms): 49 s on 16 vCPUs (Intel Xeon).", "HSE06 band edges of LuN, at listed points and over the zone, in our DFT code (2 atoms): 8 s on 16 vCPUs (AMD EPYC).", "HSE06 band edges of SiO₂, at listed points and over the zone, in our DFT code (36 atoms): 16 s on 16 vCPUs (AMD EPYC)."]}